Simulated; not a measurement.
{"material": "P6₃/mmc MoS₂(0001) on Fm-3m GeTe(111)", "family": "junctions of semiconductors and insulators", "design": {"substrate": "GeTe Fm-3m", "film": "MoS2", "fit": 1}, "method": "One abrupt interface between two stoichiometric slabs in vacuum, at 0 K, with the film strained to the substrate. Indices are on the axes of each space group's standard setting. Each crystal was relaxed beforehand in r²SCAN+rVV10 in VASP. The learned potential PET-MAD ranked its faces and endings, and with D3 chose the arrangement, and but for magnetic metals and some other magnets set the film's thinning and inner displacements and each slab's far face, which DFT holds as they are. r²SCAN+rVV10 in our DFT code (PAW, 480 eV, dipole correction) relaxed up to 6 Å on each side of the interface, and the same atoms of each slab alone, for up to three pairs of endings. The values are those of the pair with the highest work of separation less the cost of its two cuts, which is the potential's less what the bare slabs gain in DFT. Band edges are those of the unstrained bulk crystals in HSE06, plus any spin–orbit shift from r²SCAN in VASP, lined up by the atoms' potentials in each slab's middle, and followed to the interface along any field there.", "check_against_measurements": {"summary": "The valence offsets were compared with published measurements on 103 pairs, whatever face was measured, and the conduction offsets on 40, many of them derived from measured gaps. They were 0.91 and 0.93 eV off (root mean square). Half of the valence offsets were within 0.38 eV, but 19 missed by over 1 eV, and the worst by 3.9 eV. Sorted afterwards, those with a face that is said to be made neutral by a partly filled plane, or with a warning of a field, did no better than predicting no change, and those with a gap of over 6 eV were about 1.2 eV off. The work and the dipole are unchecked. About a fifth of the library was added after this comparison: most of its magnets, ordered alloys and semimetals, every crystal of over 24 atoms, and those with Pr, Nd or a noble gas.", "properties": {"valence offset": {"bar": "missed, with a mean error in a change of 0.92 eV, against a bar of 0.35 and 1.76 for predicting no change", "least_change_taken_as_resolved": "0.95 eV"}, "conduction offset": {"bar": "missed, with a mean error in a change of 0.70 eV, against a bar of 0.35 and 1.42 for predicting no change", "least_change_taken_as_resolved": "0.95 eV"}}}, "known_limit": "Our DFT code often warns that a k-mesh, which is shifted off Γ, lacks the crystal's symmetry. For 107 bulk crystals with that warning, the HSE06 gaps were within 0.1 eV of VASP's. Its effect on the slabs is untested.", "warnings": ["Spin–orbit coupling may close or invert GeTe's gap, which these edges don't allow for, so they may be out by a few tenths of an eV.", "Nothing tests how far the two crystals would react in time, or whether this interface could be grown. Other faces, endings or oxygen contents can give very different values."], "caution": "Some of these results are doubtful; see the notes after them.", "substrate": {"formula": "GeTe", "space_group": "Fm-3m", "lattice_lengths_A": [5.945, 5.945, 5.945], "face": "(111)", "cells_in_the_ending": 2, "outer_planes_before_relaxing": "Ge, Te₂ at 1.7 Å", "on_the_relaxed_bare_face": "each element's outermost atom lies at a depth of 0.0 Å for Ge and 1.3 Å for Te", "hse06_gap_eV": 0.28, "r2scan_rvv10_gap_without_spin_orbit_coupling_eV": 0.12, "spin_orbit_coupling_included": true, "bare_ionisation_energy_eV": 4.43, "bare_electron_affinity_eV": 4.15}, "film": {"formula": "MoS2", "space_group": "P6_3/mmc", "lattice_lengths_A": [3.175, 3.175, 12.402], "face": "(0001)", "cells_in_the_ending": 1, "outer_planes_before_relaxing": "S, Mo at 1.6 Å", "on_the_relaxed_bare_face": "each element's outermost atom lies at a depth of 0.0 Å for S and 1.6 Å for Mo", "note": "The lattice lengths are the unstrained crystal's, and the bare levels the strained film's.", "hse06_gap_eV": 1.45, "r2scan_rvv10_gap_without_spin_orbit_coupling_eV": 1.01, "spin_orbit_coupling_included": true, "bare_ionisation_energy_eV": 5.74, "bare_electron_affinity_eV": 4.29}, "fit": "7 cells of MoS₂(0001) on 4 of GeTe(111), with [41-50] along [01-1], in 61.2 Å² and 140 atoms; the film is strained by +0.1% and +0.1% in the plane and +0.5% along its normal", "values": {"valence_offset_eV": -1.15, "conduction_offset_eV": 0.02, "work_of_separation_J_per_m2": 0.32, "shortest_distance_across_A": 3.01, "interface_dipole_eV": 0.16, "alignment": "between types I and II, as the two conduction edges are nearly level"}, "standard_errors": {}, "definitions": {"valence_offset_eV": "The film's valence edge less the substrate's.", "conduction_offset_eV": "The film's conduction edge less the substrate's.", "work_of_separation_J_per_m2": "The energy to part the interface into two relaxed slabs, with the film still strained.", "shortest_distance_across_A": "The shortest distance between an atom of the substrate and one of the film.", "interface_dipole_eV": "How far joining raises the film's levels against the substrate's, from where a common vacuum level puts them."}, "search": ["the learned potential PET-MAD, with D3's dispersion, relaxed 32 placings, and has a work of separation of 0.40 J/m² for this one", "GeTe(111) is made neutral by a partly filled outer plane, and ends, before relaxing and in 2 cells of its face, in Ge, Te₂ at 1.7 Å", "MoS₂ ends, before relaxing and in one cell of its face, in S, Mo at 1.6 Å"], "other_endings": [], "bonding": "shortest distance across 3.01 Å (S–Ge, the film's atom first); contacts within 1.17 times their covalent radii and 0.7 Å of both atoms' shortest: none", "structure": {"cell_A": [[4.204, 7.281, 0.0], [-8.407, 0.0, 0.0], [0.0, 0.0, 61.44]], "symbols": "Ge Te Te Ge Ge Te Te Ge Ge Te Te Ge Ge Te Te Ge Ge Te Te Ge Ge Te Te Ge Ge Te Te Ge Ge Te Te Ge Ge Te Te Ge Ge Te Te Ge Ge Te Te Ge Ge Te Te Ge Ge Te Te Ge Ge Te Te Ge S Mo S S Mo S S Mo S S Mo S S Mo S S Mo S S Mo S S Mo S S Mo S S Mo S S Mo S S Mo S S Mo S S Mo S S Mo S S Mo S S Mo S S Mo S S Mo S S Mo S S Mo S S Mo S S Mo S S Mo S S Mo S S Mo S S Mo S S Mo S", "substrate_atoms": 56, "positions_from_the_learned_potential_A": [[-2.09, 6.06, 6.85], [-4.19, 4.82, 8.22], [-2.1, 1.15, 8.24], [0.01, 0.04, 9.77], [-2.1, 3.71, 10.29], [-2.1, 6.01, 11.84], [-4.2, 2.41, 11.76], [-2.1, 1.21, 13.52], [-0.0, 4.85, 13.52], [-4.2, 7.28, 15.24], [-2.1, 3.64, 15.24], [-4.2, 2.43, 16.96], [-2.1, 6.07, 16.96], [-2.1, 1.21, 18.67], [-0.0, 4.85, 18.67], [-2.1, 3.64, 20.39], [4.2, 7.28, 20.39], [-4.2, 2.43, 22.1], [-2.1, 6.07, 22.1], [-4.2, 4.85, 23.82], [-2.1, 1.21, 23.82], [-2.11, 3.69, 25.48], [4.2, 7.27, 25.56], [-2.11, 5.98, 27.07], [-4.23, 2.38, 27.55], [-4.2, 4.93, 29.0], [-2.13, 1.17, 29.02], [-2.16, 3.59, 30.38], [2.12, 6.06, 6.85], [0.01, 4.82, 8.22], [-6.3, 1.15, 8.24], [-4.2, 0.04, 9.77], [2.11, 3.71, 10.29], [2.1, 6.01, 11.84], [0.0, 2.41, 11.76], [-6.31, 1.21, 13.52], [-4.2, 4.85, 13.52], [0.0, 7.28, 15.24], [-6.31, 3.64, 15.24], [0.0, 2.43, 16.96], [2.1, 6.07, 16.96], [-6.31, 1.21, 18.67], [-4.2, 4.85, 18.67], [2.1, 3.64, 20.39], [-0.0, 7.28, 20.39], [0.0, 2.43, 22.1], [2.1, 6.07, 22.1], [0.0, 4.85, 23.82], [-6.31, 1.21, 23.82], [2.09, 3.68, 25.47], [-4.21, 0.0, 25.54], [2.11, 6.02, 27.05], [0.0, 2.37, 27.58], [-0.04, 4.89, 29.09], [-6.31, 1.26, 29.13], [2.11, 3.69, 30.44], [-0.07, 1.18, 54.59], [1.13, 2.56, 53.03], [-0.07, 1.18, 51.48], [1.13, 2.56, 48.43], [-0.07, 1.17, 46.88], [1.13, 2.56, 45.32], [-0.07, 1.17, 42.2], [1.13, 2.56, 40.64], [-0.07, 1.17, 39.09], [1.14, 2.57, 36.06], [-0.07, 1.18, 34.51], [1.12, 2.57, 32.96], [-4.87, 5.34, 54.59], [-3.67, 6.72, 53.03], [-4.88, 5.34, 51.48], [-3.67, 6.72, 48.43], [-4.87, 5.33, 46.88], [-3.67, 6.72, 45.32], [-4.87, 5.33, 42.2], [-3.67, 6.72, 40.64], [-4.88, 5.34, 39.09], [-3.67, 6.73, 36.06], [-4.86, 5.35, 34.49], [-3.66, 6.74, 32.94], [-1.87, 6.38, 54.59], [-4.87, 0.48, 53.03], [-1.87, 6.38, 51.48], [-4.87, 0.48, 48.43], [-1.87, 6.37, 46.88], [-4.87, 0.48, 45.32], [-1.87, 6.37, 42.2], [-4.87, 0.48, 40.64], [-1.87, 6.38, 39.09], [-4.87, 0.5, 36.06], [-1.87, 6.4, 34.51], [-4.86, 0.49, 32.94], [-5.47, 2.22, 54.59], [-4.27, 3.6, 53.03], [-5.48, 2.22, 51.48], [-4.27, 3.6, 48.43], [-5.48, 2.21, 46.88], [-4.27, 3.6, 45.32], [-5.48, 2.21, 42.2], [-4.27, 3.6, 40.64], [-5.48, 2.21, 39.09], [-4.27, 3.62, 36.06], [-5.47, 2.22, 34.5], [-4.26, 3.61, 32.95], [-2.47, 3.26, 54.59], [-1.27, 4.64, 53.03], [-2.47, 3.26, 51.48], [-1.27, 4.64, 48.43], [-2.47, 3.25, 46.88], [-1.27, 4.64, 45.32], [-2.47, 3.25, 42.2], [-1.27, 4.64, 40.64], [-2.47, 3.25, 39.09], [-1.26, 4.66, 36.06], [-2.46, 3.27, 34.51], [-1.26, 4.67, 32.98], [0.53, 4.3, 54.59], [1.73, 5.68, 53.03], [0.53, 4.3, 51.48], [1.73, 5.68, 48.43], [0.53, 4.29, 46.88], [1.73, 5.68, 45.32], [0.53, 4.29, 42.2], [1.73, 5.68, 40.64], [0.53, 4.3, 39.09], [1.74, 5.7, 36.05], [0.55, 4.31, 34.5], [1.74, 5.7, 32.94], [-3.07, 0.13, 54.59], [-1.87, 1.52, 53.03], [-3.07, 0.14, 51.48], [-1.87, 1.52, 48.43], [-3.07, 0.13, 46.88], [-1.87, 1.52, 45.32], [-3.07, 0.13, 42.2], [-1.87, 1.52, 40.64], [-3.07, 0.13, 39.09], [-1.87, 1.53, 36.07], [-3.07, 0.15, 34.5], [-1.86, 1.54, 32.95]], "relaxed_positions_A": [[-2.09, 6.06, 6.85], [-4.19, 4.82, 8.22], [-2.1, 1.15, 8.24], [0.01, 0.04, 9.77], [-2.1, 3.71, 10.29], [-2.1, 6.01, 11.84], [-4.2, 2.41, 11.76], [-2.1, 1.21, 13.52], [0.0, 4.85, 13.52], [-4.2, 7.28, 15.24], [-2.1, 3.64, 15.24], [-4.2, 2.43, 16.96], [-2.1, 6.07, 16.96], [-2.1, 1.21, 18.67], [0.0, 4.85, 18.67], [-2.1, 3.64, 20.39], [4.2, 7.28, 20.39], [-4.2, 2.43, 22.1], [-2.1, 6.07, 22.1], [-4.2, 4.85, 23.82], [-2.1, 1.21, 23.82], [-2.1, 3.67, 25.51], [4.2, 7.29, 25.53], [-2.08, 5.99, 27.03], [-4.21, 2.37, 27.49], [-4.2, 4.93, 28.98], [-2.13, 1.15, 28.98], [-2.15, 3.54, 30.27], [2.12, 6.06, 6.85], [0.01, 4.82, 8.22], [-6.3, 1.15, 8.24], [-4.2, 0.04, 9.77], [2.11, 3.71, 10.29], [2.1, 6.01, 11.84], [0.0, 2.41, 11.76], [-6.31, 1.21, 13.52], [-4.2, 4.85, 13.52], [0.0, 7.28, 15.24], [-6.31, 3.64, 15.24], [0.0, 2.43, 16.96], [2.1, 6.07, 16.96], [-6.31, 1.21, 18.67], [-4.2, 4.85, 18.67], [2.1, 3.64, 20.39], [0.0, 7.28, 20.39], [0.0, 2.43, 22.1], [2.1, 6.07, 22.1], [0.0, 4.85, 23.82], [-6.31, 1.21, 23.82], [2.09, 3.66, 25.5], [-4.21, 0.02, 25.53], [2.13, 6.03, 27.02], [0.01, 2.37, 27.5], [-0.05, 4.88, 29.05], [-6.31, 1.24, 29.08], [2.12, 3.65, 30.32], [-0.06, 1.19, 54.66], [1.14, 2.58, 53.11], [-0.06, 1.19, 51.55], [1.14, 2.58, 48.5], [-0.06, 1.19, 46.95], [1.14, 2.57, 45.39], [-0.06, 1.19, 42.27], [1.14, 2.58, 40.71], [-0.06, 1.19, 39.16], [1.14, 2.58, 36.05], [-0.07, 1.19, 34.5], [1.12, 2.57, 32.94], [-4.87, 5.35, 54.66], [-3.67, 6.74, 53.11], [-4.87, 5.35, 51.55], [-3.67, 6.74, 48.5], [-4.87, 5.35, 46.95], [-3.67, 6.73, 45.39], [-4.87, 5.35, 42.27], [-3.67, 6.74, 40.71], [-4.87, 5.35, 39.16], [-3.67, 6.73, 36.05], [-4.87, 5.35, 34.48], [-3.67, 6.75, 32.93], [-1.86, 6.39, 54.66], [-4.87, 0.5, 53.11], [-1.87, 6.39, 51.55], [-4.87, 0.49, 48.5], [-1.86, 6.39, 46.95], [-4.87, 0.49, 45.39], [-1.86, 6.39, 42.27], [-4.87, 0.5, 40.71], [-1.87, 6.39, 39.16], [-4.87, 0.51, 36.05], [-1.87, 6.4, 34.49], [-4.87, 0.5, 32.93], [-5.47, 2.23, 54.66], [-4.27, 3.62, 53.11], [-5.47, 2.23, 51.55], [-4.27, 3.62, 48.5], [-5.47, 2.23, 46.95], [-4.27, 3.61, 45.39], [-5.47, 2.23, 42.27], [-4.27, 3.62, 40.71], [-5.47, 2.23, 39.16], [-4.27, 3.62, 36.04], [-5.47, 2.23, 34.48], [-4.26, 3.62, 32.93], [-2.46, 3.27, 54.66], [-1.26, 4.66, 53.11], [-2.47, 3.27, 51.55], [-1.26, 4.66, 48.5], [-2.47, 3.27, 46.95], [-1.26, 4.65, 45.39], [-2.47, 3.27, 42.27], [-1.26, 4.66, 40.71], [-2.47, 3.27, 39.16], [-1.26, 4.67, 36.05], [-2.46, 3.28, 34.5], [-1.27, 4.67, 32.95], [0.54, 4.31, 54.66], [1.74, 5.7, 53.11], [0.54, 4.31, 51.55], [1.74, 5.7, 48.5], [0.54, 4.31, 46.95], [1.74, 5.69, 45.39], [0.54, 4.31, 42.27], [1.74, 5.7, 40.71], [0.54, 4.31, 39.16], [1.74, 5.7, 36.04], [0.54, 4.32, 34.49], [1.74, 5.71, 32.93], [-3.06, 0.15, 54.66], [-1.86, 1.54, 53.11], [-3.07, 0.15, 51.55], [-1.86, 1.54, 48.5], [-3.07, 0.15, 46.95], [-1.86, 1.53, 45.39], [-3.07, 0.15, 42.27], [-1.86, 1.54, 40.71], [-3.07, 0.15, 39.16], [-1.87, 1.54, 36.06], [-3.07, 0.16, 34.49], [-1.87, 1.55, 32.95]], "largest_force_eV_per_A": 0.024}, "notes_on_the_results": {"warnings": ["GeTe's bare levels, and so the dipole, are those of its partly filled plane, and may be far from a real surface's. So may the line-up, where the crystals hardly bond."]}, "run_times": ["structure search with the learned potential PET-MAD and D3 (140 atoms): 128 s on 16 vCPUs (AMD EPYC).", "r²SCAN+rVV10 potentials and edges of a bulk crystal in our DFT code, 2 runs (2 to 6 atoms): 3 to 5 s each on 16 vCPUs (AMD EPYC, Intel Xeon).", "HSE06 band edges of a bulk crystal in our DFT code, 2 runs (2 to 6 atoms): 5 to 6 s each on 16 vCPUs (AMD EPYC).", "r²SCAN+rVV10 relaxation of a slab in our DFT code, 3 runs (56 to 140 atoms): 33 to 228 s each on 16 vCPUs (AMD EPYC).", "r²SCAN+rVV10 single point of a slab in our DFT code, 3 runs (56 to 140 atoms): 58 to 301 s each on 16 vCPUs (AMD EPYC)."]}